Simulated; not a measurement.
{"property": "local vibrational modes of a defect", "host": "wurtzite AlN", "formula": "AlN", "defect": "Ga on a site of Al paired with Si on a site of Al", "symbol": "Ga_Al–Si_Al", "charge": "-1", "space_group_of_the_host": "P6_3mc", "series": ["Local modes of Si on a site of Al paired with another defect, in wurtzite AlN", "Local modes of Ga_Al–Si_Al in wurtzite AlN, by charge", "Local modes of Ga_Al–Si_Al(-1) across hosts"], "method": "Every value is calculated by DFT, and not measured, in the plane-wave PAW program VASP 6.6.1, and is in the meta-GGA r²SCAN unless it's under another method's name. The cell has 160 sites, on the lattice of r²SCAN in our DFT code, with one mean-value k-point, a cutoff of 500 eV and the PAW files Al, Ga_d_GW, N_GW_new and Si. Its charge has a uniform background, and its forces no correction for that. Each run began with a rough one in PBEsol, from neutral atoms, whose mismatch in charge can set off a BRMIX warning there. The form and spin that it starts from were the lowest at this charge in HSE06, in a search of many sites, shapes and spins in our DFT code, on an earlier build, in which this charge is stable for some Fermi levels. That leaves out states whose carrier spreads into the host's bands. Such a search misses a lower form in about 4% of cases. r²SCAN relaxed that start, and moved the light atom (Si#1) by ±0.02 Å along three axes. The other force constants began as the perfect supercell's in r²SCAN, with guessed springs for new bonds. Those that a local mode needs were then calculated, by further moves along it, until at least 95% of it lay along calculated moves. That analysis is by our own code. To compare methods, r²SCAN, the screened hybrid HSE06 and the GGAs PBEsol and RPBE were each set to relax the defect in a cell of 72 sites with one k-point, and to move it there along the highest of those modes, up to three (only the highest of a degenerate set), allowing for a small change in their shape. All keep that one lattice. Each method's own would change its values. There is no dispersion term, spin–orbit coupling, temperature or zero-point expansion of the lattice.", "lab_check": "For modes of heavier atoms, r²SCAN passed a check against 45 measured lines in semiconductors, with none in an oxide. It found no mode for one. Its harmonic values of the rest were 2.0% off on average and 9% at worst, and its changes between defects in one host were 8% off, with the right sign in 269 of the 270 that were over 3%. HSE06 was about 2% off, and PBEsol and RPBE 3 to 4% too low. Over both H and heavier atoms, 45 isotope shifts were 4.6% off. Most of the measured lines were read in abstracts, reviews and tables, and no mode in a gap of the host's bands was among them.", "known_error": "Most defects' modes in such crystals differ by under 3% between this cell and a smaller one. But among those for which the smaller was given up, as here, they differed by up to 15%, and no cell larger than this one was tried. Harder PAW files at 950 eV changed 115 defects' modes by 0.5% on average and 7% at most. Moving every atom changed three defects' by at most 0.2%. A mode near a band's edge can count as local in one cell and not in another, and one can be missed if it's weakly localised, above all in a gap, or if it lies mostly on a displaced neighbour. Under 1,000 cm⁻¹ HSE06's values, which come from its forces, are now and then rough. ", "definitions": "A local mode here lies outside the perfect crystal's phonon bands (over 1% above their top, or in a gap and 2.5% clear of them), and has at least 30% of its kinetic energy on the light atoms and their neighbours. The defect's other atoms may have modes of their own, which are given apart, and only where they were calculated and lie over 2% above the bands. The point group is that of the atoms within about 3 Å of the defect, to 0.05 Å. Modes that it makes degenerate are given as one, at their mean, since the cell's shape and its k-points can split them, and can lower the point group too. Wavenumbers are harmonic unless they're called anharmonic, and are for each element's commonest isotope. Whether a mode shows in infrared absorption or Raman scattering isn't calculated. A light atom's force constants and own wavenumbers are with every other atom held, along its three principal axes, and aren't lines of a spectrum. Its quartiles are those of the wavenumbers among which its kinetic energy along that axis is shared once all atoms move. Inside the host's bands these are rough, since they rest mostly on the perfect crystal's force constants, and are no sharp lines. A small v is a vacancy.", "notes": ["A smaller cell, of 72 sites, was tried first and given up. A light atom's bond came out 1.1% off the search's."], "structure_in_r²SCAN": {"shape": "One Ga lies on a 4-fold site of Al, with 4 N at 2.08 to 2.61 Å. One Si lies on a 4-fold site of Al, with 4 N at 1.68 to 1.80 Å. Those two atoms are 3.20 Å apart. Of the host's other atoms, these have drawn together: N–Al from 3.08 to 2.01 Å.", "point_group": "Cs", "atoms_Å": {"Si#1": "0.000 0.000 0.000", "N#2": "-0.206 -0.118 1.660", "N#3": "0.074 -1.687 -0.560", "N#4": "-1.430 0.899 -0.560", "N#5": "1.496 0.866 -0.503", "N#6": "1.737 1.006 5.313", "Ga#7": "1.454 0.835 2.720"}, "largest_force_left_eV/Å": 0.004}, "electrons_in_r²SCAN": {"net_spin_μB": 0, "least_gap_within_one_spin_at_the_k_point_eV": 2.18, "energies_of_other_net_spins_above_it_unrelaxed_with_72_sites_and_one_k_point_eV": {"2 μB": 1.8}}, "top_of_the_host's_phonon_bands_in_r²SCAN": "898 cm⁻¹, from the force constants of a perfect cell of 160 sites. Those lack the long-range field of the longest longitudinal optical waves, which may lie higher, or in a gap. Without that field a gap among the optical bands can also close, and a mode in it then isn't listed.", "local_modes": [{"r²SCAN_wavenumber_cm⁻¹": 996, "degeneracy": 1, "lies": "11% above the host's phonon bands", "motion": "It mainly stretches N#2–Si#1.", "shares_of_its_kinetic_energy": {"N#2": 0.7, "Si#1": 0.2}, "moves_for_a_longest_of_1": {"Si#1": "0.07 0.04 -0.37", "N#2": "-0.19 -0.12 0.97", "N#3": "-0.01 -0.07 -0.01", "N#4": "-0.07 0.03 -0.02", "N#6": "-0.03 -0.01 -0.06"}, "changes_of_bonds_with_those_moves": {"Si#1–N#2": 1.38, "Si#1–N#5": -0.14}, "direction_of_Si#1's_move": "12° from the c axis", "isotopes_in_r²SCAN": [{"change": "³⁰Si in place of ²⁸Si at Si#1", "wavenumber_cm⁻¹": 990, "shift_cm⁻¹": -6.6}, {"change": "¹⁵N in place of ¹⁴N at N#2", "wavenumber_cm⁻¹": 973, "shift_cm⁻¹": -23.1}], "by_method_with_72_sites_and_one_k_point_cm⁻¹": {"r²SCAN": 968, "HSE06": 970, "PBEsol": 948, "RPBE": 963}, "methods'_range_as_%_of_their_mean": 2.3}], "light_atoms_in_r²SCAN": [{"atom": "Si#1", "neighbours_Å": {"N#2": 1.677, "N#3": 1.779, "N#4": 1.779, "N#5": 1.8}, "principal_axes": [{"axis": "-0.15 -0.08 0.98", "force_constant_eV/Å²": 40.7, "own_wavenumber_cm⁻¹": 629, "quartiles_cm⁻¹": [310, 510, 810]}, {"axis": "-0.50 0.87 0.00", "force_constant_eV/Å²": 31.5, "own_wavenumber_cm⁻¹": 553, "quartiles_cm⁻¹": [340, 510, 720]}, {"axis": "0.85 0.49 0.17", "force_constant_eV/Å²": 27.8, "own_wavenumber_cm⁻¹": 520, "quartiles_cm⁻¹": [330, 450, 670]}]}], "bonds_by_method_with_72_sites_and_one_k_point_Å": {"Si#1–N#2": {"r²SCAN": 1.692, "HSE06": 1.693, "PBEsol": 1.7, "RPBE": 1.695}}, "host_crystal": {"primitive_cell_Å": ["3.1071 0.0000 0.0000", "-1.5536 2.6908 0.0000", "0.0000 0.0000 4.9789"], "supercell_matrices": {"160 sites": [[-4, 0, 0], [1, -2, 2], [2, 5, 0]], "72 sites": [[-3, -1, -1], [3, 1, -1], [0, -3, 1]]}}, "run_times": ["r²SCAN relaxation, force constants and local modes, in VASP, in the small cell (72 atoms): 1,163 s on 16 vCPUs (Intel Xeon).", "r²SCAN relaxation, force constants and local modes, in VASP, in the main cell (160 atoms): 2,919 s on 16 vCPUs (Intel Xeon).", "r²SCAN relaxation and displacements, in VASP, in the small cell (72 atoms): 627 s on 16 vCPUs (AMD EPYC).", "HSE06 relaxation and displacements, in VASP, in the small cell (72 atoms): 819 s on 16 vCPUs (Intel Xeon).", "PBEsol relaxation and displacements, in VASP, in the small cell (72 atoms): 127 s on 16 vCPUs (Intel Xeon).", "RPBE relaxation and displacements, in VASP, in the small cell (72 atoms): 152 s on 16 vCPUs (AMD EPYC).", "r²SCAN single point at another spin, in VASP, in the small cell (72 atoms): 109 s on 16 vCPUs (AMD EPYC)."]}